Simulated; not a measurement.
{"formula": "AsOF3", "space_group": "P1", "property": "effective masses", "method": {"name": "r²SCAN+rVV10 without spin–orbit coupling or phonons, as the bare bands' conductivity masses, averaged over each edge's carriers at 300 K", "program": "The DFT code and BoltzTraP2 26.3.1", "known_error": "We have no test on bands as narrow as its holes', whose masses depend strongly on the functional, and whose real carriers often hop as small polarons, while in our tests the electrons' masses of 12 semiconductors were 8% off HSE06's."}, "notes": ["A carrier's mass is the harmonic mean over directions.", "The distance to the next band is the least at one k-point, among the states within 0.1 eV of the edge.", "The remaining notes are on the crystal's structure and ground state.", "The gap of a halide in r²SCAN+rVV10 is typically 25 to 35% too narrow, by our tests."], "caution": "The crystal's structure or ground state is in some doubt; see the notes after the results.", "structure": {"cell": {"a": 5.243, "b": 5.217, "c": 5.27, "alpha": 87.98, "beta": 89.53, "gamma": 118.24}, "sites": [["As", "1a", 0, 0, 0], ["As", "1a", 0.4631, 0.8789, 0.6945], ["O", "1a", 0.1859, 0.7917, 0.8968], ["O", "1a", 0.6999, 0.7674, 0.7862], ["F", "1a", -0.1579, 0.7373, 0.237], ["F", "1a", 0.2812, 0.2141, 0.1847], ["F", "1a", 0.6341, 0.2287, 0.5958], ["F", "1a", 0.3281, 0.7146, 0.4262], ["F", "1a", 0.7966, 0.168, 0.0846], ["F", "1a", 1.1552, 0.2447, 0.7416]], "relaxed_in": "r²SCAN+rVV10", "starting_structure": "a guess, made by putting other elements into another crystal's structure, and relaxing or resizing it with learned potentials"}, "values": {"electron_mass_mₑ": 0.73, "electron_masses_by_direction_mₑ": {"at 2° from a": 0.48, "at 7° from the normal to the ac plane": 0.96, "at 7° from c": 1.0}, "electron_density_of_states_mass_mₑ": 0.75, "effective_density_of_conduction_states_at_300_K_per_cm3": 1.6e+19, "conduction_bottom_at": "Γ", "distance_to_the_next_conduction_band_eV": 2.36, "hole_mass_mₑ": 3.9, "hole_masses_by_direction_mₑ": {"at 14° from a": 2.1, "at 13° from c": 4.1, "at 10° from the normal to the ac plane": 20}, "hole_density_of_states_mass_mₑ": 4.9, "effective_density_of_valence_states_at_300_K_per_cm3": 2.8e+20, "valence_top_at": "Γ", "distance_to_the_next_valence_band_eV": 0.33}, "ground_state": {"method": "r²SCAN+rVV10", "program": "dft", "energy_above_hull_meV_per_atom": 6, "magnetic_order": "none"}, "notes_on_the_results": {"notes": ["The remaining notes are on the crystal's structure and ground state.", "The crystal's relaxation moved far from the starting structure.", "The crystal lies 6 meV per atom above another structure of this formula, one from our own calculations in space group P-1, made of separate As₄O₄F₁₂ molecules."]}, "run_times": {"this_property": ["r²SCAN+rVV10 single point with band energies, 5 runs (10 atoms, 90 k-points): from 8 s (bands at 265 k-points) to 12 s (bands at 320 k-points) on 16 vCPUs (AMD EPYC), summing to 53 s.", "BoltzTraP2, band interpolation and Boltzmann transport (10 atoms, 3 bands, 755 irreducible k-points): 18 s on 4 vCPUs (AMD EPYC).", "Together these used 15 vCPU-minutes."]}}